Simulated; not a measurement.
{"material": "Pm-3n Nb₃Au(111) on R-3m GaGeTe(0001)", "family": "metals on semiconductors and insulators", "design": {"substrate": "GaGeTe", "film": "Nb3Au", "fit": 1}, "method": "One abrupt interface between two stoichiometric slabs in vacuum, at 0 K, with the film strained to the substrate. Indices are on the axes of each space group's standard setting. Each crystal was relaxed beforehand in r²SCAN+rVV10 in VASP. The learned potential PET-MAD ranked its faces and endings, and with D3 chose the arrangement, and but for magnetic metals and some other magnets set the film's thinning and inner displacements and each slab's far face, which DFT holds as they are. r²SCAN+rVV10 in our DFT code (PAW, 480 eV, dipole correction) relaxed up to 6 Å on each side of the interface, and the same atoms of each slab alone, for up to three pairs of endings. The values are those of the pair with the highest work of separation less the cost of its two cuts, which is the potential's less what the bare slabs gain in DFT. Band edges are those of the unstrained bulk crystals in HSE06, plus any spin–orbit shift from r²SCAN in VASP, lined up by the atoms' potentials in each slab's middle, and followed to the interface along any field there.", "check_against_measurements": {"summary": "The barriers were compared with published measurements on 249 pairs, whatever face was measured and with a pair's two barriers related by its measured gap, and were 0.45 eV off for electrons and 0.53 for holes (root mean square), with the largest misses on wide gaps. Their differences between two substrates under one metal beat predicting none, though for electrons only narrowly without the gaps of over 5 eV, but those between two metals on one substrate didn't: they were 0.44 eV off against 0.38, though 70% of those measured at 0.2 eV or more had the right sign. The works were compared with those of 62 pairs, mostly from liquid drops on ceramics or glass and then raised by 28% (the median by which the solid metals' calculated surface energies exceed their liquids' measured surface tensions), and were 0.76 J/m² too high on average, most of all on nitrides, SiC and diamond, and their differences were worse than predicting none (1.04 against 0.54 J/m²). The dipole is unchecked. Where two metals' barriers were calculated to differ by 0.65 eV or more, the measured difference was typically a third of that, so a ranking of metals is the calculation's, and may not hold in real contacts. The 25 electron barriers that were calculated at 0.6 eV or less, with 1.5 eV or more for holes, were 0.5 eV too low on average. About a fifth of the library was added after this comparison: most of its magnets, ordered alloys and semimetals, every crystal of over 24 atoms, and those with Pr, Nd or a noble gas. Eleven electron barriers with those metals, seven of them Cr's, were then 0.77 eV off, or 0.43 without Cr on BN, which was 2.2 eV too low. Three more were stopped unfinished.", "properties": {"electron barrier": {"bar": "missed, with an error in a change of substrate of 0.63 eV, against a bar of 0.40 and 1.31 for predicting no change", "least_change_taken_as_resolved": "0.65 eV"}, "hole barrier": {"bar": "missed, with an error in a change of substrate of 0.80 eV, against a bar of 0.40 and 1.71 for predicting no change", "least_change_taken_as_resolved": "0.8 eV"}}, "failed": {"a barrier's change between two metals on one substrate": "an error of 0.44 eV, against a bar of 0.40 and 0.38 for predicting no change", "work of separation": "an error in a change of 1.04 J/m², against a bar of 0.45 and 0.54 for predicting no change"}}, "known_limit": "Against measurements of liquid metals on crystals with a gap, this method's works of separation did worse than predicting no change. They are those of ideal, clean faces, and can be many times the measured ones, above all on diamond, SiC and nitrides. Our DFT code often warns that a k-mesh, which is shifted off Γ, lacks the crystal's symmetry. For 107 bulk crystals with that warning, the HSE06 gaps were within 0.1 eV of VASP's. Its effect on the slabs is untested.", "warnings": ["Spin–orbit coupling may close or invert GaGeTe's gap, which these edges don't allow for, so they may be out by a few tenths of an eV.", "Nothing tests how far the two crystals would react in time, or whether this interface could be grown. Other faces, endings or oxygen contents can give very different values."], "caution": "Some of these results are doubtful; see the notes after them.", "substrate": {"formula": "GaGeTe", "space_group": "R-3m", "lattice_lengths_A": [4.054, 4.054, 35.182], "face": "(0001)", "cells_in_the_ending": 1, "outer_planes_before_relaxing": "Te, Ga at 1.3 Å", "on_the_relaxed_bare_face": "each element's outermost atom lies at a depth of 0.0 Å for Te, 1.3 Å for Ga and 3.7 Å for Ge", "hse06_gap_eV": 0.8, "r2scan_rvv10_gap_without_spin_orbit_coupling_eV": 0.51, "spin_orbit_coupling_included": true, "bare_ionisation_energy_eV": 4.62, "bare_electron_affinity_eV": 3.82}, "film": {"formula": "Nb3Au", "space_group": "Pm-3n", "lattice_lengths_A": [5.203, 5.203, 5.203], "face": "(111)", "cells_in_the_ending": 1, "outer_planes_before_relaxing": "Nb₃, Au at 0.8 Å, Nb₃ at 1.5 Å, Au at 2.3 Å", "on_the_relaxed_bare_face": "each element's outermost atom lies at a depth of 0.0 Å for Nb and 0.6 Å for Au", "note": "The lattice lengths are the unstrained crystal's, and the bare levels the strained film's.", "bare_work_function_eV": 3.87}, "fit": "1 cell of Nb₃Au(111) on 3 of GaGeTe(0001), with [10-1] along [10-10], in 42.7 Å² and 68 atoms; the film is strained by −4.6% and −4.6% in the plane and +6.3% along its normal", "values": {"electron_barrier_eV": 0.81, "hole_barrier_eV": -0.01, "work_of_separation_J_per_m2": 1.91, "shortest_distance_across_A": 2.84, "interface_dipole_eV": -0.76}, "standard_errors": {"electron_barrier_eV": 0.2, "hole_barrier_eV": 0.2, "interface_dipole_eV": 0.2}, "definitions": {"electron_barrier_eV": "The substrate's conduction edge less the Fermi level.", "hole_barrier_eV": "The Fermi level less the substrate's valence edge.", "work_of_separation_J_per_m2": "The energy to part the interface into two relaxed slabs, with the film still strained.", "shortest_distance_across_A": "The shortest distance between an atom of the substrate and one of the film.", "interface_dipole_eV": "How far joining raises the film's levels against the substrate's, from where a common vacuum level puts them.", "standard_errors": "Rough allowances for tied endings, a field in a slab, charge in r²SCAN's bands or a semimetal's gap on the k-mesh. They aren't statistical, and leave out the method's own error."}, "search": ["the learned potential PET-MAD, with D3's dispersion, relaxed 32 placings of 2 pairs of endings, and has a work of separation of 1.91 J/m² for this one", "GaGeTe ends, before relaxing and in one cell of its face, in Te, Ga at 1.3 Å", "Nb₃Au ends, before relaxing and in one cell of its face, in Nb₃, Au at 0.8 Å, Nb₃ at 1.5 Å, Au at 2.3 Å"], "other_endings": ["in the same DFT with Nb₃Au ending in Au, Nb₃ at 0.8 Å, Au at 1.5 Å, Nb₃ at 2.3 Å, which ranks 0.63 J/m² behind: electron barrier 0.24 eV, hole barrier 0.56 eV, dipole +0.17 eV and work of separation 1.26 J/m², with a bare work function of 4.23 eV for Nb₃Au and Nb–Te nearest across (its joined cell's furthest atom, of Au, moved 0.18 Å; less sure, for charge in r²SCAN's own bands)"], "bonding": "shortest distance across 2.84 Å (Au–Te, the film's atom first); contacts within 1.17 times their covalent radii and 0.7 Å of both atoms' shortest: Au–Te 2.3 per nm² at 2.84 Å, Nb–Te 28.1 per nm² at 2.84–3.31 Å", "structure": {"cell_A": [[0.0, 7.022, 0.0], [-6.081, -3.511, 0.0], [0.0, 0.0, 48.0]], "symbols": "Te Ga Ge Ge Ga Te Te Ga Ge Ge Ga Te Te Ga Ge Ge Ga Te Te Ga Ge Ge Ga Te Te Ga Ge Ge Ga Te Te Ga Ge Ge Ga Te Au Nb Nb Nb Au Nb Nb Nb Au Nb Nb Nb Au Nb Nb Nb Au Nb Nb Nb Au Nb Nb Nb Au Nb Nb Nb Au Nb Nb Nb", "substrate_atoms": 36, "positions_from_the_learned_potential_A": [[-4.05, 0.0, 7.16], [-2.02, 1.17, 8.41], [-2.03, 1.17, 10.84], [-4.05, 2.34, 11.65], [-4.05, 2.34, 14.07], [-2.03, 3.51, 15.33], [-4.05, 2.34, 18.9], [-6.08, 3.51, 20.16], [-2.03, 3.51, 22.58], [-2.02, 1.2, 23.4], [-1.6, 0.7, 25.78], [-3.59, 2.03, 27.23], [-6.07, 3.51, 7.16], [-4.05, 4.68, 8.41], [-4.05, 4.68, 10.84], [-6.08, -1.17, 11.65], [-0.0, 2.34, 14.07], [-4.05, -0.0, 15.33], [-6.08, -1.17, 18.9], [-2.03, 3.51, 20.16], [-4.05, -0.0, 22.58], [-4.05, 4.63, 23.42], [-3.4, 4.42, 25.82], [-5.62, -1.2, 26.75], [-2.02, 3.51, 7.16], [-6.07, 1.17, 8.41], [-6.08, 1.17, 10.84], [-2.03, 5.85, 11.65], [-2.03, 5.85, 14.07], [-0.0, 7.02, 15.33], [-2.03, 5.85, 18.9], [-4.05, -0.0, 20.16], [-0.0, 7.02, 22.58], [-0.01, 4.7, 23.46], [-1.05, 5.25, 25.68], [-1.46, 5.67, 28.49], [-5.54, -1.31, 40.84], [-6.07, 2.95, 40.16], [-1.59, 4.04, 40.17], [-2.89, -0.39, 40.17], [-3.51, 2.2, 39.48], [-0.95, 1.24, 38.63], [-5.63, 0.45, 38.64], [-3.97, -2.12, 38.64], [-1.49, 5.7, 37.78], [-2.03, 3.01, 37.1], [-3.55, 0.5, 37.11], [-4.97, 3.07, 37.1], [-5.54, -1.32, 36.27], [-2.96, 4.85, 35.47], [-1.49, 0.39, 35.47], [-0.0, 4.85, 35.47], [-3.51, 2.2, 34.7], [-4.08, -0.47, 33.88], [-5.54, -3.01, 33.89], [-0.92, 3.04, 33.89], [-1.48, 5.71, 33.13], [-5.01, 1.36, 32.31], [-3.48, 3.92, 32.32], [-2.05, 1.31, 32.31], [-5.54, -1.33, 31.48], [-0.05, 6.65, 30.75], [-1.39, 3.99, 30.78], [-3.02, -0.55, 30.74], [-3.51, 2.22, 30.09], [-1.03, 1.52, 29.08], [-5.34, 0.36, 29.11], [-4.19, -2.32, 29.06]], "relaxed_positions_A": [[-4.05, 0.0, 7.16], [-2.02, 1.17, 8.41], [-2.03, 1.17, 10.84], [-4.05, 2.34, 11.65], [-4.05, 2.34, 14.07], [-2.03, 3.51, 15.33], [-4.05, 2.34, 18.9], [-6.08, 3.51, 20.16], [-2.03, 3.51, 22.58], [-2.02, 1.21, 23.37], [-1.57, 0.72, 25.75], [-3.6, 2.02, 27.21], [-6.07, 3.51, 7.16], [-4.05, 4.68, 8.41], [-4.05, 4.68, 10.84], [-6.08, -1.17, 11.65], [0.0, 2.34, 14.07], [-4.05, 0.0, 15.33], [-6.08, -1.17, 18.9], [-2.03, 3.51, 20.16], [-4.05, 0.0, 22.58], [-4.07, 4.64, 23.39], [-3.38, 4.38, 25.77], [-5.6, -1.18, 26.68], [-2.02, 3.51, 7.16], [-6.07, 1.17, 8.41], [-6.08, 1.17, 10.84], [-2.03, 5.85, 11.65], [-2.03, 5.85, 14.07], [0.0, 7.02, 15.33], [-2.03, 5.85, 18.9], [-4.05, 0.0, 20.16], [0.0, 7.02, 22.58], [0.0, 4.69, 23.43], [-1.07, 5.28, 25.61], [-1.46, 5.68, 28.44], [-5.54, -1.32, 40.85], [-6.07, 2.95, 40.17], [-1.59, 4.03, 40.18], [-2.89, -0.4, 40.18], [-3.51, 2.19, 39.49], [-0.95, 1.23, 38.64], [-5.63, 0.45, 38.65], [-3.97, -2.12, 38.65], [-1.49, 5.7, 37.79], [-2.03, 3.01, 37.12], [-3.55, 0.49, 37.12], [-4.97, 3.07, 37.12], [-5.54, -1.32, 36.28], [-2.96, 4.85, 35.48], [-1.49, 0.38, 35.49], [-0.0, 4.85, 35.48], [-3.51, 2.19, 34.71], [-4.07, -0.48, 33.87], [-5.54, -3.01, 33.88], [-0.92, 3.03, 33.88], [-1.48, 5.7, 33.12], [-5.0, 1.35, 32.32], [-3.5, 3.9, 32.33], [-2.04, 1.32, 32.32], [-5.55, -1.33, 31.46], [-0.05, 6.63, 30.75], [-1.39, 3.99, 30.76], [-3.02, -0.54, 30.76], [-3.51, 2.2, 30.04], [-1.0, 1.53, 29.05], [-5.35, 0.32, 29.08], [-4.2, -2.3, 29.03]], "largest_force_eV_per_A": 0.047}, "notes_on_the_results": {"warnings": ["The Fermi level has reached r²SCAN's own valence band, whose carriers hold it back, so the barriers are less sure. The edges are read just behind the relaxed atoms.", "A negative barrier's size isn't reliable, since the edges were corrected after the charge had settled, and the k-mesh misses the band's extremum. It means that there is little or no barrier, and that the other is about the gap.", "The joined cell has rearranged, moving an atom of Te in GaGeTe by 1.5 Å, and another search could end elsewhere."]}, "run_times": ["structure search with the learned potential PET-MAD and D3 (68 atoms): 152 s on 16 vCPUs (AMD EPYC).", "r²SCAN+rVV10 potentials and edges of a bulk crystal in our DFT code (6 atoms): 5 s on 16 vCPUs (AMD EPYC).", "HSE06 band edges of a bulk crystal in our DFT code (6 atoms): 15 s on 16 vCPUs (AMD EPYC).", "r²SCAN+rVV10 relaxation of a slab in our DFT code, 5 runs (32 to 68 atoms): 46 to 427 s each on 16 vCPUs (AMD EPYC).", "r²SCAN+rVV10 single point of a slab in our DFT code, 5 runs (32 to 68 atoms): 42 to 215 s each on 16 vCPUs (AMD EPYC)."]}